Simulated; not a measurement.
{"formula": "Cs2TaSeCl5", "space_group": "I4mm", "property": "band gap", "method": {"name": "HSE06, without phonons or spin–orbit coupling, but for the values that name the coupling", "program": "dft", "known_error": "We have no test on such crystals, and in our tests on other compounds of early transition metals HSE06 was usually wider than the measured gap, mostly an edge of absorption, by 0.4 to 1.0 eV."}, "notes": ["The change that spin–orbit coupling makes to the gap is from HSE06 made self-consistent with it.", "Coordinates of k are in the reciprocal axes of the conventional cell."], "values": {"band_gap_eV": 2.89, "gap_type": "indirect", "valence_top_at": "Γ", "conduction_bottom_at": "zone-boundary point k = (0, 0, 1)", "least_direct_gap_eV": 2.95, "least_direct_gap_at": "Γ", "band_gap_with_spin_orbit_eV": 2.77, "least_direct_gap_with_spin_orbit_eV": 2.82}, "structure": {"cell": {"a": 7.261, "c": 10.392}, "sites": [["Cs", "4b", 0, 0.5, 0], ["Ta", "2a", 0, 0, 0.2283], ["Se", "2a", 0, 0, 0.0035], ["Cl", "2a", 0, 0, 0.4763], ["Cl", "8c", 0.2331, 0.2331, 0.2518]], "relaxed_in": "r²SCAN+rVV10", "starting_structure": "a guess, made by putting other elements into another crystal's structure, and relaxing or resizing it with learned potentials"}, "ground_state": {"method": "r²SCAN+rVV10", "program": "dft", "energy_above_hull_meV_per_atom": 0, "band_gap_eV": 2.15, "band_gap_with_spin_orbit_eV": 2.04, "magnetic_order": "none"}, "run_times": {"this_property": ["HSE06 single point with band energies (9 atoms, 75 k-points, bands at 5 k-points): 45 s on 16 vCPUs (Intel Xeon).", "HSE06 single point (9 atoms, 16 k-points): 10 s on 16 vCPUs (Intel Xeon).", "HSE06+SOC single point (9 atoms, 16 k-points): 46 s on 16 vCPUs (Intel Xeon).", "Together these used 27 vCPU-minutes."]}}